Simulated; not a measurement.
{"series": "Pairs of S on a site of C with a defect between the sites in diamond, at the charge +1", "what_changes": "the partner", "about": "These values are gathered from the members' own records, and the series may have further members that aren't given here. A pair of members is compared in the methods that have both. The methods disagree on it if two put it in opposite orders, each by more than any stated margin, and it's otherwise too close to tell if one is within that margin. Signs are counted likewise. A percentage is null where the mean size is within the margin. Agreement between methods doesn't show that they're right.", "quantities": [{"quantity": "the relaxation volume with the Fermi level tied to the conduction band's edge, in Å³", "methods_and_checks": ["Plane-wave PAW DFT, from supercells' stresses, with each method on its own lattice. Against measurements, and as a share of their mean size, HSE06 missed the volumes of 12 dopants in Si, Ge, GaAs and diamond by 20% on average, the pressure shifts of 16 levels in Si, Ge, GaAs and InP by 19%, and the traceless dipoles of 6 defects in Si and diamond by 26%, with every clear sign right. Most of those levels' shifts are largely the band's own. No other host was checked, and so no oxide or nitride."], "members": [{"member": "an interstitial C", "HSE06": 17.4, "DD-r²SCAN": 17.6, "r²SCAN": 18.1}, {"member": "an interstitial H", "HSE06": 10.7, "DD-r²SCAN": 10.8, "r²SCAN": 11.0}], "agreement": {"margin": 0.7, "all methods": {"on_each_member's_sign": {"agree": 2, "disagree": 0}, "on_each_pair's_order": {"agree": 1, "disagree": 0}}, "DD-r²SCAN against HSE06": {"on_each_member's_sign": {"agree": 2, "disagree": 0}, "on_each_pair's_order": {"agree": 1, "disagree": 0}, "mean_difference": 0.15, "mean_absolute_difference_as_percent_of_the_mean_size": 1.1, "mean_absolute_difference_in_changes_between_members_as_percent_of_their_mean_size": 1.5}, "r²SCAN against HSE06": {"on_each_member's_sign": {"agree": 2, "disagree": 0}, "on_each_pair's_order": {"agree": 1, "disagree": 0}, "mean_difference": 0.5, "mean_absolute_difference_as_percent_of_the_mean_size": 3.6, "mean_absolute_difference_in_changes_between_members_as_percent_of_their_mean_size": 6.0}}}]}